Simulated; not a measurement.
{"formula": "Rb2Mo2O7", "space_group": "P-1", "property": "band gap", "method": {"name": "HSE06, without phonons or spin–orbit coupling, but for the values that name the coupling", "program": "dft"}, "notes": ["Coordinates of k are in the reciprocal axes of the conventional cell."], "values": {"band_gap_eV": 4.94, "gap_type": "direct", "valence_top_at": "zone-boundary point k = (0.5, 0.5, 0.5)", "conduction_bottom_at": "zone-boundary point k = (0.5, 0.5, 0.5)", "least_direct_gap_eV": 4.94, "band_gap_with_spin_orbit_eV": 4.93}, "structure": {"cell": {"a": 7.329, "b": 7.367, "c": 7.75, "alpha": 81.34, "beta": 68.96, "gamma": 86.76}, "sites": [["Rb", "2i", 0.1769, 0.3241, 0.3522], ["Rb", "2i", 0.2607, 0.8793, 0.0579], ["Mo", "2i", 0.2668, 0.4103, 0.7927], ["Mo", "2i", 0.336, 0.8483, 0.5458], ["O", "2i", 0.0173, 0.4025, 0.8343], ["O", "2i", 0.1347, 0.9542, 0.6914], ["O", "2i", 0.2315, 0.7099, 0.443], ["O", "2i", 0.3263, 0.2794, 0.9725], ["O", "2i", 0.3495, 0.6487, 0.7579], ["O", "2i", 0.3871, 0.3116, 0.5881], ["O", "2i", 0.4517, 0.0311, 0.3576]], "relaxed_in": "r²SCAN", "starting_structure": "a guess, made by putting other elements into another crystal's structure, and relaxing or resizing it with learned potentials"}, "ground_state": {"method": "r²SCAN", "program": "dft", "energy_above_hull_meV_per_atom": 0, "band_gap_eV": 3.87, "magnetic_order": "none"}, "notes_on_the_results": {"notes": ["The conduction bands are as low at a point near k = (0.52, 0.35, 0.39), to within 0.01 eV.", "The gap with spin–orbit coupling is HSE06's, less the 0.01 eV that the coupling takes from the gap in r²SCAN on this structure."], "on_the_method": {"known_error": "In our tests on 35 oxides of early transition metals to which it gave over 4 eV, HSE06's gap was always wider than the measured one, mostly an edge of absorption, by 1.0 eV on average."}}, "run_times": {"this_property": ["HSE06 single point with band energies (22 atoms, 18 k-points, bands at 7 k-points): 46 s on 16 vCPUs (Intel Xeon).", "r²SCAN+SOC single point with band energies (22 atoms, 36 k-points, with a search for the band edges over many further k-points): 31 s on 16 vCPUs (Intel Xeon).", "Together these used 21 vCPU-minutes.", "Of these, the runs added for a study of the band edges with spin–orbit coupling (methods run: r²SCAN+SOC) used 8.3 vCPU-minutes.", "A calculation may also rest on runs that weren't added for it."]}}